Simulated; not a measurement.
{"formula": "Sr5MnN5", "space_group": "C2/m", "property": "orbital make-up of the electronic states", "method": {"name": "r²SCAN, with Löwdin's projections of the states", "program": "our DFT code", "known_error": "In our tests on 61 crystals, our DFT code and VASP agreed within 0.05 eV on a centre and 1 point on a share nine times in ten, but another choice of orbitals often changes a share by 10 to 60% of itself, and typically moves a centre by 0.1 eV, or by 0.3 for an early metal's d and 0.7 for a metal's p."}, "notes": ["Our DFT code projects the states on free atoms' orbitals, made orthogonal by Löwdin's method, and our own script averages over energy, so counts and shares are approximate.", "A shell's centre is the mean energy of the middle 80% of its filled states, over all its element's atoms, and its marks are the means around their 10% and 90% points. Its count includes its share of the bonds, so a formally empty shell has one too.", "What a shell has below the lowest energy that is counted, as in the 2s bands of N, O and F, is left out, so its count can be short.", "Energies are from the valence-band top, and states are counted down to −12 eV. A shell may have gaps between its marks, so its centre is a mean and needn't be a level. Weight in a distant band can pull a mark far out, and the centre too.", "The shares of the highest filled and the lowest empty state are means over any states that are degenerate with them. Those within 0.3 eV can differ, since a flatter band nearby can outweigh that state.", "The rest of the states lies in shells that aren't named, such as most elements' outer s, or in no orbital, as between the atoms. Most metals' empty p shells aren't projected on, so their neighbours' counts and shares take in part of that weight.", "The empty d shell of Sr is projected on for the shares, and not for the counts.", "The d shell of Sr is wide enough to take in part of the neighbours' states, so its weight in the filled states can be too high.", "The remaining notes are on the crystal's structure and ground state.", "r²SCAN can choose the wrong magnetic order, or give one to a crystal that really has none."], "caution": "The crystal's structure or ground state is in some doubt; see the notes after the results.", "values": {"filled_shells": {"Mn 3d": {"electrons_per_atom": 5.0, "centre_eV": -4.62, "lower_mark_eV": -5.2, "upper_mark_eV": -2.0}, "N 2p": {"electrons_per_atom": 4.5, "centre_eV": -2.82, "lower_mark_eV": -4.8, "upper_mark_eV": -1.2}}, "shares_within_0.3_eV_of_the_valence_band_top_percent": {"N 2p": 38, "Mn 3d": 33, "Sr 4d": 20, "the rest": 9}, "shares_within_0.3_eV_of_the_conduction_band_bottom_percent": {"N 2p": 40, "Mn 3d": 36, "Sr 4d": 16, "the rest": 8}, "shares_of_the_highest_filled_state_percent": {"N 2p": 41, "Mn 3d": 35, "Sr 4d": 18, "the rest": 5}, "shares_of_the_lowest_empty_state_percent": {"N 2p": 41, "Mn 3d": 35, "Sr 4d": 15, "the rest": 8}}, "structure": {"cell": {"a": 9.985, "b": 11.165, "c": 8.908, "beta": 110.56}, "sites": [["Sr", "4i", 0.0741, 0, 0.1986], ["Sr", "4i", 0.3354, 0, 0.0101], ["Sr", "4i", 0.3892, 0, 0.6135], ["Sr", "8j", 0.1733, 0.2685, 0.7584], ["Mn", "4g", 0, 0.2432, 0], ["N", "4i", 0.3432, 0, 0.3152], ["N", "8j", 0.0659, 0.3322, 0.169], ["N", "8j", 0.1326, 0.1487, 0.9868]], "relaxed_in": "r²SCAN", "starting_structure": "a guess, made by putting other elements into another crystal's structure, and relaxing or resizing it with learned potentials"}, "ground_state": {"method": "r²SCAN", "program": "our DFT code", "energy_above_hull_meV_per_atom": 0, "magnetic_order": "antiferromagnetic"}, "notes_on_the_results": {"notes": ["The remaining notes are on the crystal's structure and ground state.", "Calculated moments can open a gap as narrow as this crystal's in one that is really a metal, as r²SCAN's do in TaSe₂, though a real gap may also be wider."]}, "run_times": {"this_property": ["Our DFT code, r²SCAN single point with density of states, 2 runs (44 atoms, 75 k-points, 256-point k-mesh for the density of states, spin-polarised): 10 to 11 min each on 16 vCPUs (AMD EPYC).", "Of these, the runs added for the analysis of the shells (methods run: r²SCAN) used 2.8 vCPU-hours.", "Of these, the runs added for the analysis of the band edges (methods run: r²SCAN) used 3.0 vCPU-hours.", "A calculation may also rest on runs that weren't added for it."]}}